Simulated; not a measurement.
{"step": "CO* → C* + O*", "face": "IrSi(011)", "method": "r²SCAN+rVV10 single points in two plane-wave PAW programs, our DFT code and VASP 6.6.1 (at 600 eV, mostly on its GW or hard potentials, with real-space projectors and from a rough start in RPBE), on a saddle and the minima on its two sides, as rev-vdW-DF2 made them from a learned potential's path. They share the slab of 96 atoms, the k-mesh and the smearing. Both values are without spin, so that they can be compared. rev-vdW-DF2 found no moment at the saddle, though r²SCAN may have a lower, magnetic state. The minima needn't be the lowest states of the reactants and products, and a star marks what is adsorbed. This tests the programs, and says nothing of the functional's own error.", "bonded": {"before": "C to 2 Ir and 1 Si; O to 1 Si", "top": "C to 2 Ir; O to 1 Si", "after": "C to 2 Ir; O to 1 Si"}, "top_above_the_minimum_before_it_eV": {"our DFT code": 2.05, "VASP": 2.046, "difference": "0.004 eV, 0.2% of their mean size"}, "top_above_the_minimum_after_it_eV": {"our DFT code": 0.316, "VASP": 0.308, "difference": "0.008 eV, 2.6% of their mean size"}, "run_times": ["r²SCAN+rVV10 single point on a slab in our DFT code, with a search for lower electronic states, 3 runs (98 atoms): 127 to 307 s each on 16 vCPUs (AMD EPYC, Intel Xeon)."]}